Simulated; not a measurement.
{"formula": "Fr4HgSb2", "space_group": "R-3m", "property": "relaxed structure and formation energy", "method": {"name": "r²SCAN+rVV10", "program": "our DFT code", "known_error": "On compounds with a large volume per atom in our tests, it missed measured formation enthalpies by 0.06 eV per atom and volumes by 1.7% on average."}, "notes": ["A learned potential took the relaxation's first steps, and DFT finished it. No distortion of lower symmetry was looked for, except any that an order of spins or orbitals brings, so the crystal may be unstable against one.", "The values with spin–orbit coupling rest on a further run, with no atom moved. All the others leave it out. In our tests on six compounds, our DFT code and VASP differed by 0.01 eV per atom on average in the coupling's effect on the formation energy.", "The hull is built from a list of measured and predicted phases of these elements, in the same method. Most of those were relaxed by a learned potential and then loosely by DFT, which in a few left the potential's cell as it was.", "A label such as Fr1 counts that element's sites, in the structure's order.", "Our list of phases has no other structure of this formula, so none was compared.", "Nearly all the compounds of Fr from which the hull is built are copies of like elements' compounds, so a missing competing phase is likelier than usual.", "Francium has no stable isotope, so this crystal is radioactive.", "Without spin–orbit coupling, a narrow gap in r²SCAN+rVV10 of a compound of Sb, Te, Hg or Tl can be too wide as well as too narrow."], "values": {"formation_energy_eV_per_atom": -0.536, "energy_above_hull_meV_per_atom": 0, "band_gap_eV": 0.7, "gap_is_direct": false, "least_direct_gap_eV": 0.98, "density_g_per_cm3": 5.72, "volume_Å3_per_atom": 55.38, "magnetic_order": "none", "formation_energy_with_spin_orbit_eV_per_atom": -0.555, "band_gap_with_spin_orbit_eV": 0.69, "least_direct_gap_with_spin_orbit_eV": 0.8, "dimensions_of_bonding": 3, "is_polar": false, "nearest_neighbours_Å": {"Hg–Sb": 2.66, "Fr–Sb": 3.85, "Fr–Hg": 3.98}, "neighbours": {"Fr1": "4 Sb (1 at 3.85 and 3 at 3.99 Å) and 6 Fr (3 at 4.55 and 3 at 4.64 Å)", "Fr2": "3 Hg at 3.98 Å, 3 Sb at 4.02 Å and 6 Fr (3 at 4.55 and 3 at 4.64 Å)", "Hg": "2 Sb at 2.66 Å (180° apart) and 6 Fr at 3.98 Å", "Sb": "1 Hg at 2.66 Å and 7 Fr (1 at 3.85, 3 at 3.99 and 3 at 4.02 Å)"}, "lowest_mixture_of_other_formulas": [{"formula": "Fr2Sb", "space_group": "Pnma", "share_of_atoms": 0.714, "formation_energy_eV_per_atom": -0.528, "structure_is_by_analogy": true}, {"formula": "FrHg2", "space_group": "Imma", "share_of_atoms": 0.143, "formation_energy_eV_per_atom": -0.261, "structure_is_by_analogy": true}, {"formula": "FrHgSb", "space_group": "P6_3/mmc", "share_of_atoms": 0.143, "formation_energy_eV_per_atom": -0.436, "structure_is_by_analogy": true}], "energy_above_that_mixture_meV_per_atom": -59}, "structure": {"cell": {"a": 6.538, "c": 31.422}, "sites": [["Fr", "6c", 0, 0, 0.2072], ["Fr", "6c", 0, 0, 0.3737], ["Hg", "3a", 0, 0, 0], ["Sb", "6c", 0, 0, 0.0847]], "relaxed_in": "r²SCAN+rVV10", "before_relaxation": {"source": "a guess, made by putting other elements into another crystal's structure, with its cell estimated from like compounds, by learned potentials and a fit to DFT's volumes", "space_group": "R-3m", "cell": {"a": 6.69, "c": 32.032}, "sites": [["Fr", "6c", 0, 0, 0.2064], ["Fr", "6c", 0, 0, 0.3766], ["Hg", "3a", 0, 0, 0], ["Sb", "6c", 0, 0, 0.0846]]}}, "notes_on_the_results": {"notes": ["The formation energy is relative to bcc Fr (a calculated form, as the solid has never been made), solid Hg and rhombohedral Sb.", "The relaxed crystal is itself among the listed phases, one built by analogy with a form of Cs₄HgSb₂.", "No moments survive from a start with parallel spins.", "The band gap is indirect, from the zone-boundary point k = (0.5, 0, 0.5) to Γ. The least direct gap lies at Γ. Here k is in the reciprocal axes of the conventional cell."]}, "run_times": {"relaxation_and_ground_state": ["The learned potential PET-MAD, first guess at the structure, which DFT may not use (7 atoms): 13 s on 4 vCPUs (AMD EPYC).", "Our DFT code, r²SCAN+rVV10 single point, 3 runs (7 atoms): from 45 s (32 k-points) to 87 s (36 k-points, spin-polarised) on 4 vCPUs (Intel Xeon), summing to 3.1 min.", "Our DFT code, r²SCAN+rVV10 relaxation (7 atoms, 49 k-points, 7 steps): 3.6 min on 4 vCPUs (Intel Xeon).", "Our DFT code, r²SCAN+rVV10 relaxation (7 atoms, 108 k-points, 2 steps): 31 s on 16 vCPUs (Intel Xeon).", "Our DFT code, r²SCAN+rVV10 single point with band energies (7 atoms, 64 k-points, bands at 51 k-points): 24 s on 16 vCPUs (Intel Xeon).", "Our DFT code, r²SCAN+rVV10 single point with band energies, 2 runs (7 atoms, 64 k-points): 48 s (bands at 19 k-points) and 50 s (bands at 11 k-points) on 4 vCPUs (Intel Xeon).", "Our DFT code, r²SCAN+rVV10+SOC single point with band energies (7 atoms, 32 k-points, bands at 10 k-points): 76 s on 16 vCPUs (Intel Xeon).", "Together these used 69 vCPU-minutes."]}}